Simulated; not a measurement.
{"formula": "RbPb2Cl5", "space_group": "P2_1/c", "property": "relaxed structure and ground state", "method": {"name": "BEEF-vdW", "program": "VASP 6.6.1", "in_general": "The crystal is relaxed with density functional theory in VASP, a plane-wave PAW code, using BEEF-vdW, a nonlocal van der Waals functional that was trained on molecules, solids and surfaces, with spin. DFT starts from a learned potential's guess (PET-MAD or PET-OMat) where that lies near the starting structure, and from the starting structure too where the guess goes far. A few collinear magnetic orders are tried wherever a moment survives, and the relaxation keeps the starting symmetry unless such an order lowers it. All this is at 0 K, for perfectly ordered crystals, without zero-point energy, spin–orbit coupling or a Hubbard U. VASP gives the energies, forces and stresses, and our own optimiser moves the atoms and the cell, with the stress corrected for the finite cutoff.", "caveats": ["Spin–orbit coupling, which is left out, may narrow this gap. In our tests on 186 insulators with lead, pooled over methods from PBE and r²SCAN to hybrids and G₀W₀, it took 0.3 eV off the gap in the median, and up to 1.4."]}, "values": {"volume_Å3_per_atom": 31.47, "density_g_per_cm3": 4.47, "formation_energy_eV_per_atom": -1.563, "band_gap_eV": 3.74, "least_direct_gap_eV": 3.84, "magnetic_order": "none"}, "structure": {"cell": {"a": 9.187, "b": 8.488, "c": 12.917, "beta": 90.62}, "sites": [["Rb", "4e", 0.0119, 0.0599, 0.3311], ["Pb", "4e", 0.2441, 0.5537, 0.4971], ["Pb", "4e", 0.4885, 0.0218, 0.672], ["Cl", "4e", 0.0374, 0.1812, 0.0684], ["Cl", "4e", 0.2617, 0.1402, 0.8091], ["Cl", "4e", 0.266, 0.6777, 0.7141], ["Cl", "4e", 0.29, 0.5442, 0.9972], ["Cl", "4e", 0.4618, 0.1612, 0.1019]], "relaxed_in": "BEEF-vdW", "starting_structure": "a guess, made by putting other elements into another crystal's structure, and relaxing or resizing it with learned potentials", "before_relaxation": {"space_group": "P2_1/c", "cell": {"a": 9.014, "b": 8.106, "c": 12.666, "beta": 90.12}, "sites": [["Rb", "4e", 0.0114, 0.0579, 0.3317], ["Pb", "4e", 0.2475, 0.5637, 0.4949], ["Pb", "4e", 0.4895, 0.0015, 0.6751], ["Cl", "4e", 0.0392, 0.1801, 0.0738], ["Cl", "4e", 0.2688, 0.1462, 0.8108], ["Cl", "4e", 0.2717, 0.6862, 0.7178], ["Cl", "4e", 0.2874, 0.5456, 0.9974], ["Cl", "4e", 0.4582, 0.1634, 0.1008]]}}, "notes_on_the_results": {"notes": ["Relaxed RbPb₂Cl₅: space group P2_1/c, 32 atoms in the primitive cell, 31.47 Å³ per atom, 4.47 g/cm³", "Neighbours: Rb has 9 Cl at 3.43 to 3.78 Å. Pb1 has 7 Cl at 2.91 to 3.44 Å. Pb2 has 6 Cl at 2.85 to 3.34 Å [1 more Cl at 3.61 Å]. Cl1 has 2 Pb at 2.91 and 2.92 Å (103° apart) and 3 Rb (1 at 3.50, 1 at 3.56 and 1 at 3.78 Å). Cl2 and Cl3 have 2 Pb at 2.93 to 3.00 Å (110 to 111° apart) and 2 Rb at 3.43 to 3.52 Å. Cl4 has 3 Pb (1 at 2.94, 1 at 3.01 and 1 at 3.44 Å, the nearest two 97° apart) and 2 Rb at 3.43 and 3.57 Å. Cl5 has 4 Pb at 2.85 to 3.34 Å.", "Formation energy: −1.563 eV per atom, from bcc Rb (space group Im-3m), fcc Pb (space group Fm-3m) and Cl₂ molecules.", "Magnetism: no moments survive from a start with parallel spins.", "Band gap (BEEF-vdW): 3.74 eV, indirect, from Γ to a point near k = (0.11, 0.38, 0.38). The least direct gap is 3.84 eV, at a point near k = (0.19, 0.29, 0.22). Spin–orbit coupling, which is left out, may narrow this gap. In our tests on 186 insulators with lead, pooled over methods from PBE and r²SCAN to hybrids and G₀W₀, it took 0.3 eV off the gap in the median, and up to 1.4. Here k is in the reciprocal axes of the conventional cell."]}, "run_times": {"this_calculation": ["The learned potential PET-MAD, first guess at the structure, which DFT may not use (32 atoms): 14 s on 4 vCPUs (AMD EPYC).", "VASP, BEEF-vdW single point (32 atoms, 8 k-points, spin-polarised, light settings): 4.4 min on 32 vCPUs (Intel Xeon).", "The learned potential PET-OMat, finite-difference Hessian to precondition DFT's relaxation, 2 runs (32 atoms): 15 s each on 4 vCPUs (AMD EPYC).", "VASP, BEEF-vdW relaxation, 2 runs (32 atoms): 18 min (24 k-points, 3 steps) and 22 min (8 k-points, 7 steps) on 32 vCPUs.", "VASP, BEEF-vdW single point with band energies (32 atoms, 12 k-points, bands at 94 k-points): 37 min on 32 vCPUs (AMD EPYC).", "Together these used 44 vCPU-hours."]}}